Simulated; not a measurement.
{"material": "Fm-3m Co₂FeGa(110) on Cmc2₁ HfGeTe₄(010)", "family": "metals on semiconductors and insulators", "design": {"substrate": "HfGeTe4", "film": "Co2FeGa", "fit": 1}, "method": "One abrupt interface between two stoichiometric slabs in vacuum, at 0 K, with the film strained to the substrate. Indices are on the axes of each space group's standard setting. Each crystal was relaxed beforehand in r²SCAN+rVV10 in VASP. The learned potential PET-MAD ranked its faces and endings, and with D3 chose the arrangement, and but for magnetic metals and some other magnets set the film's thinning and inner displacements and each slab's far face, which DFT holds as they are. r²SCAN+rVV10 in our DFT code (PAW, 480 eV, dipole correction) relaxed up to 6 Å on each side of the interface, and the same atoms of each slab alone, for up to three pairs of endings. The values are those of the pair with the highest work of separation less the cost of its two cuts, which is the potential's less what the bare slabs gain in DFT. Band edges are those of the unstrained bulk crystals in HSE06, plus any spin–orbit shift from r²SCAN in VASP, lined up by the atoms' potentials in each slab's middle, and followed to the interface along any field there.", "check_against_measurements": {"summary": "The barriers were compared with published measurements on 249 pairs, whatever face was measured and with a pair's two barriers related by its measured gap, and were 0.45 eV off for electrons and 0.53 for holes (root mean square), with the largest misses on wide gaps. Their differences between two substrates under one metal beat predicting none, though for electrons only narrowly without the gaps of over 5 eV, but those between two metals on one substrate didn't: they were 0.44 eV off against 0.38, though 70% of those measured at 0.2 eV or more had the right sign. The works were compared with those of 62 pairs, mostly from liquid drops on ceramics or glass and then raised by 28% (the median by which the solid metals' calculated surface energies exceed their liquids' measured surface tensions), and were 0.76 J/m² too high on average, most of all on nitrides, SiC and diamond, and their differences were worse than predicting none (1.04 against 0.54 J/m²). The dipole is unchecked. Where two metals' barriers were calculated to differ by 0.65 eV or more, the measured difference was typically a third of that, so a ranking of metals is the calculation's, and may not hold in real contacts. The 25 electron barriers that were calculated at 0.6 eV or less, with 1.5 eV or more for holes, were 0.5 eV too low on average. About a fifth of the library was added after this comparison: most of its magnets, ordered alloys and semimetals, every crystal of over 24 atoms, and those with Pr, Nd or a noble gas. Eleven electron barriers with those metals, seven of them Cr's, were then 0.77 eV off, or 0.43 without Cr on BN, which was 2.2 eV too low. Three more were stopped unfinished.", "properties": {"electron barrier": {"bar": "missed, with an error in a change of substrate of 0.63 eV, against a bar of 0.40 and 1.31 for predicting no change", "least_change_taken_as_resolved": "0.65 eV"}, "hole barrier": {"bar": "missed, with an error in a change of substrate of 0.80 eV, against a bar of 0.40 and 1.71 for predicting no change", "least_change_taken_as_resolved": "0.8 eV"}}, "failed": {"a barrier's change between two metals on one substrate": "an error of 0.44 eV, against a bar of 0.40 and 0.38 for predicting no change", "work of separation": "an error in a change of 1.04 J/m², against a bar of 0.45 and 0.54 for predicting no change"}}, "known_limit": "Against measurements of liquid metals on crystals with a gap, this method's works of separation did worse than predicting no change. They are those of ideal, clean faces, and can be many times the measured ones, above all on diamond, SiC and nitrides. Our DFT code often warns that a k-mesh, which is shifted off Γ, lacks the crystal's symmetry. For 107 bulk crystals with that warning, the HSE06 gaps were within 0.1 eV of VASP's. Its effect on the slabs is untested.", "warnings": ["Spin–orbit coupling may close or invert HfGeTe₄'s gap, which these edges don't allow for, so they may be out by a few tenths of an eV.", "r²SCAN often makes a magnetic metal's moments too large, as it may Co₂FeGa's.", "Nothing tests how far the two crystals would react in time, or whether this interface could be grown. Other faces, endings or oxygen contents can give very different values."], "caution": "Some of these results are doubtful; see the notes after them.", "substrate": {"formula": "HfGeTe4", "space_group": "Cmc2_1", "lattice_lengths_A": [3.98, 16.195, 11.036], "face": "(010)", "cells_in_the_ending": 1, "outer_planes_before_relaxing": "Te, Te at 1.3 Å, Te at 1.6 Å, Hf at 2.2 Å", "on_the_relaxed_bare_face": "each element's outermost atom lies at a depth of 0.0 Å for Te, 2.1 Å for Hf and 3.3 Å for Ge", "hse06_gap_eV": 0.65, "r2scan_rvv10_gap_without_spin_orbit_coupling_eV": 0.48, "spin_orbit_coupling_included": true, "bare_ionisation_energy_eV": 4.66, "bare_electron_affinity_eV": 4.01}, "film": {"formula": "Co2FeGa", "space_group": "Fm-3m", "lattice_lengths_A": [5.653, 5.653, 5.653], "face": "(110)", "cells_in_the_ending": 1, "outer_planes_before_relaxing": "Co₂FeGa, Co₂FeGa at 2.0 Å", "on_the_relaxed_bare_face": "each element's outermost atom lies at a depth of 0.0 Å for Ga, 0.2 Å for Co and 0.2 Å for Fe", "note": "The lattice lengths are the unstrained crystal's, and the bare levels the strained film's.", "bare_work_function_eV": 4.72}, "fit": "2 cells of Co₂FeGa(110) on 1 of HfGeTe₄(010), with [1-10] along [100], in 43.9 Å² and 84 atoms; the film is strained by −0.4% and −2.4% in the plane and +1.6% along its normal", "values": {"electron_barrier_eV": 0.75, "hole_barrier_eV": -0.09, "work_of_separation_J_per_m2": 0.95, "shortest_distance_across_A": 2.49, "interface_dipole_eV": -0.03}, "standard_errors": {"electron_barrier_eV": 0.2, "hole_barrier_eV": 0.2, "interface_dipole_eV": 0.2}, "definitions": {"electron_barrier_eV": "The substrate's conduction edge less the Fermi level.", "hole_barrier_eV": "The Fermi level less the substrate's valence edge.", "work_of_separation_J_per_m2": "The energy to part the interface into two relaxed slabs, with the film still strained.", "shortest_distance_across_A": "The shortest distance between an atom of the substrate and one of the film.", "interface_dipole_eV": "How far joining raises the film's levels against the substrate's, from where a common vacuum level puts them.", "standard_errors": "Rough allowances for tied endings, a field in a slab, charge in r²SCAN's bands or a semimetal's gap on the k-mesh. They aren't statistical, and leave out the method's own error."}, "search": ["the learned potential PET-MAD, with D3's dispersion, relaxed 32 placings, and has a work of separation of 0.91 J/m² for this one", "HfGeTe₄ ends, before relaxing and in one cell of its face, in Te, Te at 1.3 Å, Te at 1.6 Å, Hf at 2.2 Å", "Co₂FeGa ends, before relaxing and in one cell of its face, in Co₂FeGa, Co₂FeGa at 2.0 Å", "the potential has no spin, and was given Ni in place of Co and Cr in place of Fe", "in the search, magnetic Co₂FeGa kept its bulk's structure throughout"], "other_endings": [], "bonding": "shortest distance across 2.49 Å (Co–Te, the film's atom first); contacts within 1.17 times their covalent radii and 0.7 Å of both atoms' shortest: Co–Te 4.6 per nm² at 2.49 Å, Fe–Te 4.6 per nm² at 2.79 Å", "magnetism": ["bulk Co₂FeGa is ferromagnetic, with 1.2 µB on Co and 2.9 µB on Fe and 5.1 µB for each formula unit, which came lowest from 10 collinear starts in VASP's r²SCAN before it was relaxed, by 144 meV for each magnetic atom; longer and non-collinear orders weren't tried, and the real crystal's may differ", "in our DFT code's spheres, which differ from VASP's, its magnetic atoms nearest the interface have 1.1 to 1.6 µB on Co and 3.0 µB on Fe, against 1.6 µB on Co and 3.0 µB on Fe at the bare face; inside the slab they have 1.3 µB on Co and 2.9 µB on Fe", "with spins started as in the bulk, the joined cell has 63.8 µB, and its parts 65.3"], "moments_of_the_structures_atoms_bohr_magnetons": [0.0, 0.0, 0.0, 0.0, 0.0, 0.0, 0.0, 0.0, -0.0, 0.0, -0.0, -0.0, -0.0, -0.0, -0.0, -0.0, -0.0, -0.0, -0.0, 0.0, -0.0, -0.0, -0.0, -0.0, -0.0, -0.0, -0.03, -0.01, 0.0, -0.01, -0.0, -0.0, 0.02, -0.01, -0.1, -0.01, 1.6, 1.61, 3.05, -0.09, 1.4, 1.38, 2.93, -0.06, 1.3, 1.31, 2.93, -0.06, 1.27, 1.3, 2.93, -0.06, 1.4, 1.38, 2.85, -0.06, 1.09, 1.57, 3.02, -0.09, 1.61, 1.61, 3.05, -0.08, 1.38, 1.4, 2.92, -0.06, 1.32, 1.3, 2.93, -0.06, 1.29, 1.3, 2.94, -0.06, 1.37, 1.4, 2.88, -0.06, 1.59, 1.12, 2.97, -0.08], "structure": {"cell_A": [[3.98, 0.0, 0.0], [0.0, 11.036, 0.0], [0.0, 0.0, 50.4]], "symbols": "Te Te Te Hf Te Ge Ge Te Hf Te Te Te Te Te Te Hf Te Ge Ge Te Hf Te Te Te Te Te Te Hf Te Ge Ge Te Hf Te Te Te Co Co Fe Ga Co Co Fe Ga Co Co Fe Ga Co Co Fe Ga Co Co Fe Ga Co Co Fe Ga Co Co Fe Ga Co Co Fe Ga Co Co Fe Ga Co Co Fe Ga Co Co Fe Ga Co Co Fe Ga", "substrate_atoms": 36, "positions_from_the_learned_potential_A": [[0.0, 10.69, 7.29], [0.0, 2.1, 8.54], [1.98, 8.02, 8.88], [1.99, 0.03, 9.42], [1.99, 4.68, 10.54], [3.98, 7.64, 10.64], [1.99, 2.11, 11.32], [3.98, 10.21, 11.42], [0.0, 5.53, 12.54], [0.0, 2.52, 13.07], [1.99, 7.59, 13.38], [1.99, 5.19, 14.71], [1.99, 10.71, 15.33], [1.99, 2.07, 16.66], [3.98, 8.04, 16.97], [3.98, 0.01, 17.49], [0.0, 4.68, 18.64], [1.99, 7.61, 18.72], [3.98, 2.09, 19.42], [1.99, 10.2, 19.49], [1.99, 5.53, 20.64], [1.99, 2.52, 21.17], [0.0, 7.59, 21.47], [3.98, 5.19, 22.81], [3.98, 10.71, 23.42], [3.98, 2.07, 24.76], [1.99, 8.04, 25.07], [1.99, 11.02, 25.57], [1.99, 4.7, 26.75], [0.0, 7.65, 26.88], [1.99, 2.09, 27.42], [3.98, 10.22, 27.58], [0.0, 5.54, 28.78], [0.0, 2.43, 29.18], [1.99, 7.58, 29.46], [2.0, 4.59, 30.94], [0.01, 8.75, 43.11], [0.01, 5.99, 43.11], [2.0, 7.37, 43.11], [2.0, 10.13, 43.11], [2.0, 5.99, 41.08], [2.0, 8.75, 41.08], [0.01, 10.13, 41.08], [0.01, 7.37, 41.08], [0.01, 8.75, 39.05], [0.01, 5.99, 39.05], [2.0, 7.37, 39.05], [2.0, 10.13, 39.05], [2.0, 5.99, 37.02], [2.0, 8.75, 37.02], [0.01, 10.13, 37.02], [0.01, 7.37, 37.02], [0.01, 8.75, 34.99], [0.01, 5.99, 34.99], [2.0, 7.37, 34.99], [2.0, 10.13, 34.99], [2.0, 5.99, 32.96], [2.0, 8.75, 32.96], [0.01, 10.13, 32.96], [0.01, 7.37, 32.96], [0.01, 3.23, 43.11], [0.01, 0.47, 43.11], [2.0, 1.85, 43.11], [2.0, 4.61, 43.11], [2.0, 0.47, 41.08], [2.0, 3.23, 41.08], [0.01, 4.61, 41.08], [0.01, 1.85, 41.08], [0.01, 3.23, 39.05], [0.01, 0.47, 39.05], [2.0, 1.85, 39.05], [2.0, 4.61, 39.05], [2.0, 0.47, 37.02], [2.0, 3.23, 37.02], [0.01, 4.61, 37.02], [0.01, 1.85, 37.02], [0.01, 3.23, 34.99], [0.01, 0.47, 34.99], [2.0, 1.85, 34.99], [2.0, 4.61, 34.99], [2.0, 0.47, 32.96], [2.0, 3.23, 32.96], [0.01, 4.61, 32.96], [0.01, 1.85, 32.96]], "relaxed_positions_A": [[0.0, 10.69, 7.29], [0.0, 2.1, 8.54], [1.98, 8.02, 8.88], [1.99, 0.03, 9.42], [1.99, 4.68, 10.54], [3.98, 7.64, 10.64], [1.99, 2.11, 11.32], [3.98, 10.21, 11.42], [0.0, 5.53, 12.54], [0.0, 2.52, 13.07], [1.99, 7.59, 13.38], [1.99, 5.19, 14.71], [1.99, 10.71, 15.33], [1.99, 2.07, 16.66], [3.98, 8.04, 16.97], [3.98, 0.01, 17.49], [0.0, 4.68, 18.64], [1.99, 7.61, 18.72], [3.98, 2.09, 19.42], [1.99, 10.2, 19.49], [1.99, 5.53, 20.64], [1.99, 2.52, 21.17], [0.0, 7.59, 21.47], [3.98, 5.19, 22.81], [3.98, 10.71, 23.42], [3.98, 2.07, 24.76], [1.99, 8.04, 25.07], [1.99, 11.03, 25.58], [1.99, 4.71, 26.85], [0.0, 7.66, 26.89], [1.99, 2.08, 27.48], [3.98, 10.24, 27.58], [0.0, 5.51, 28.86], [0.0, 2.41, 29.26], [1.99, 7.62, 29.52], [1.99, 4.68, 30.99], [0.01, 8.77, 43.06], [0.01, 6.01, 43.06], [2.0, 7.39, 43.06], [2.0, 10.15, 43.06], [2.0, 6.01, 41.03], [2.0, 8.77, 41.03], [0.01, 10.15, 41.03], [0.01, 7.39, 41.03], [0.01, 8.77, 39.0], [0.01, 6.01, 39.0], [2.0, 7.39, 39.0], [2.0, 10.15, 39.0], [2.0, 6.02, 36.99], [2.0, 8.77, 36.99], [0.01, 10.15, 36.98], [0.01, 7.39, 36.98], [0.0, 8.77, 34.93], [0.0, 6.02, 34.95], [2.0, 7.41, 34.98], [2.0, 10.14, 34.97], [1.99, 6.04, 33.08], [1.99, 8.75, 32.93], [0.0, 10.15, 32.98], [0.0, 7.39, 32.83], [0.01, 3.25, 43.06], [0.01, 0.49, 43.06], [2.0, 1.87, 43.06], [2.0, 4.63, 43.06], [2.0, 0.49, 41.03], [2.0, 3.25, 41.03], [0.01, 4.63, 41.03], [0.01, 1.87, 41.03], [0.01, 3.25, 39.0], [0.01, 0.49, 39.0], [2.0, 1.87, 39.0], [2.0, 4.63, 39.0], [2.0, 0.49, 36.99], [2.0, 3.24, 36.99], [0.01, 4.63, 36.98], [0.01, 1.87, 36.98], [0.0, 3.24, 34.93], [0.0, 0.49, 34.93], [2.0, 1.86, 34.97], [2.0, 4.62, 35.0], [1.99, 0.52, 32.98], [1.99, 3.21, 33.01], [0.0, 4.65, 32.95], [0.0, 1.88, 32.78]], "largest_force_eV_per_A": 0.061}, "notes_on_the_results": {"warnings": ["The Fermi level has reached r²SCAN's own valence band, whose carriers hold it back, so the barriers are less sure. The edges are read just behind the relaxed atoms.", "A negative barrier's size isn't reliable, since the edges were corrected after the charge had settled, and the k-mesh misses the band's extremum. It means that there is little or no barrier, and that the other is about the gap."]}, "run_times": ["structure search with the learned potential PET-MAD and D3 (84 atoms): 121 s on 16 vCPUs (Intel Xeon).", "r²SCAN+rVV10 potentials and edges of a bulk crystal in our DFT code (12 atoms): 13 s on 16 vCPUs (Intel Xeon).", "HSE06 band edges of a bulk crystal in our DFT code (12 atoms): 47 s on 16 vCPUs (Intel Xeon).", "r²SCAN+rVV10 relaxation of a slab in our DFT code, 3 runs (36 to 84 atoms): 53 to 1,110 s each on 16 vCPUs (AMD EPYC, Intel Xeon).", "r²SCAN+rVV10 single point of a slab in our DFT code (84 atoms): 426 s on 60 vCPUs (AMD EPYC).", "r²SCAN+rVV10 single point of a slab in our DFT code, 2 runs (36 to 48 atoms): 54 to 93 s each on 16 vCPUs (AMD EPYC)."]}